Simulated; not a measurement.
{"reaction": "TaCl5 + CH3OH → Ta(CH3O)Cl4 + HCl", "what": "Protolysis in the gas: the CH3O of CH3OH takes the place of Cl on Ta, and that leaves with its H.", "about": "One reaction of two uncharged molecules in the gas. The first is a precursor for atomic layer or chemical vapour deposition, a fragment of one or the product of its earlier exchanges, and the other a co-reactant, etchant, by-product or radical that it may meet. Such reactions run where doses overlap, and are only analogues of those on a surface. The reaction was listed by rule, so the same pair may react faster in another way, and its molecules may never have been made. Each is taken as a monomer, though some, such as BH3 and many of Al's, dimerise. Formulas show which atoms are joined, and no multiple bonds.", "method": {"program": "PySCF 2.15.1, in Gaussian basis sets with density fitting. Elements beyond Kr have scalar-relativistic core potentials, and lighter ones no relativity.", "search": "The learned potential OrbMol-v2 searched each molecule's shapes, conformers and spins. It sought the path from random guesses with the bonds half made, and by drawing the free molecules together, and followed each saddle down on both sides. Isomers of one complex are taken to interconvert freely.", "structures": "The lowest few forms of each molecule and the lowest path's saddles were relaxed in ωB97X-D3(BJ), in def2-TZVP with def2-SVP on C and H. So were that path's intermediates, and the reactants' complex and the deepest one where the potential binds them by over 34 kJ/mol, in one whole spin. That functional also gave the harmonic vibrations (by finite differences), the dipoles, the Mayer bond orders and the Hirshfeld charges, whose free atoms are spherical, spin-restricted Hartree–Fock ones.", "energies": "Single points on those structures in def2-TZVPD, with no counterpoise correction. ωB97M-V is the main method, and each molecule has the spin that is lowest in it. Open shells are unrestricted, and so is a singlet saddle, pair's complex or molecule with a partly filled d shell, where ωB97X-D3(BJ) finds that lower. Those states were tested for stability only in that functional, from which the others start. The d⁰ molecules of Cr, Ru and Os were tested too, unless a doubt says otherwise, but are taken as open shells only where all four functionals prefer that by 8 kJ/mol or more, since exact exchange favours it. Other singlet molecules are restricted and untested. r²SCAN has no exact exchange, and usually puts barriers too low. Spin–orbit coupling is left out, but for the levels of free O, OH and halogen atoms, which are from separate first-order PBE0 runs in our DFT code.", "CCSD(T)": "On restricted Hartree–Fock orbitals with a frozen core, in def2-TZVPP, plus MP2's change on going to def2-QZVPP. It isn't extrapolated to a complete basis. Transition metals' outer s and p shells, and the d shells of Ga to Br and In to I, are correlated in these valence bases with no counterpoise correction, which overbinds their saddles and complexes (by up to 26 kJ/mol, or 39%, in a few tests in MP2).", "thermal_terms": "Ideal gases at 1 bar, of rigid rotors with unscaled harmonic vibrations, each in one conformer. The entropy of modes under about 100 cm⁻¹ is damped by Grimme's formula. All the methods share these terms.", "rates": "Transition-state theory from the free reactants over each saddle, with Eckart's tunnelling. That is in series with their meeting, as hard spheres 5 Å across, and with the products' parting, by detailed balance with such a meeting (or for a single product, with its falling apart at kT/h). They're forward rates, in the limit of high pressure, with any complex in a steady state. An error of 10 kJ/mol changes one eightfold at 300 °C. The shared entropies' error can be tenfold too, and isn't in the spread."}, "known_errors": ["Against measurements on small molecules, ωB97M-V missed three of our five marks. Its reaction enthalpies are off by 7 kJ/mol on average (8%) in 27 cases with no transition metal, which passed, and by 20 (24%) in 14 with one, which missed. Its 16 rates of abstraction are off threefold on average, which passed. Its 12 other rates are off twentyfold, and their changes between like cases by 106%, which missed. The worst are its only two of transition metals: Ti(NMe2)4 with NH3 is ten million times too slow, for no known reason, and Fe(CO)4 with H2, which changes spin, 20,000 times too fast. Its 20 activation energies are off by 7 kJ/mol (42%), which missed. In that order CCSD(T), which lacks that Ti case, is off by 6%, 16%, elevenfold, eightfold and 21%. Four more cases have no calculated rate. Nearly all the rates are of silanes and germanes, and none is of Mo, W, Ru, Rh or Ir, nor of an exchange between centres, a silylation, an addition to an oxo or a transfer of O.", "In 47 random cases with a rate, most of them small, a separate search from other random starts gave one over ten times higher in 1 (2%), by 300,000 times, and over ten times lower in 2.", "DFT refines only the potential's lowest saddle for a stage, unless that fails. "], "molecules": {"TaCl5": {"spin": "singlet", "reacting_bonds": ["Ta–Cl 2.27 Å, order 1.22"], "charges_e": ["Ta +0.61"], "dipole_D": 0.0, "symmetry_number": 6}, "CH3OH": {"spin": "singlet", "reacting_bonds": ["H–O 0.96 Å, order 0.98"], "dipole_D": 1.78, "symmetry_number": 1}, "Ta(CH3O)Cl4": {"spin": "singlet", "reacting_bonds": ["Ta–O 1.84 Å, order 1.25"], "charges_e": ["Ta +0.65"], "dipole_D": 4.21, "symmetry_number": 1}, "HCl": {"spin": "singlet", "reacting_bonds": ["H–Cl 1.28 Å, order 0.99"], "dipole_D": 1.26, "symmetry_number": 1}}, "reaction_enthalpy_at_298_K_kJ_mol": {"ωB97M-V": -38.7, "PW6B95-D3(BJ)": -33.3, "PBE0-D3(BJ)": -31.3, "r²SCAN-D4": -35.9, "CCSD(T)": -41.5, "range": "10.2 kJ/mol, 28% of their mean size", "signs": "agree"}, "of_which_zero_point_kJ_mol": -9.4, "reaction_entropy_at_298_K_J_mol_K": -3.3, "ωB97M-V_reaction_free_energy_at_1_bar_kJ_mol": {"100 °C": -37.0, "200 °C": -36.2, "300 °C": -35.3, "400 °C": -34.5}, "paths": [{"whole_spin": "singlet", "tries": 192, "path": "The lowest found. A lower one may exist.", "stages": [{"saddle_between": "the reactants' complex and the products' complex, by descents in DFT", "imaginary_mode_cm-1": "668i", "enthalpy_over_the_free_reactants_at_298_K_kJ_mol": {"ωB97M-V": -13.9, "PW6B95-D3(BJ)": -7.9, "PBE0-D3(BJ)": -12.7, "r²SCAN-D4": -21.4, "CCSD(T)": -15.8, "range": "13.5 kJ/mol, 94% of their mean size", "signs": "agree"}, "of_which_zero_point_kJ_mol": -8.7, "entropy_at_298_K_J_mol_K": -155.1, "parting": ["Ta–Cl 2.69 Å, order 0.47", "H–O 1.40 Å, order 0.23"], "forming": ["Ta–O 1.99 Å, order 0.83", "H–Cl 1.42 Å, order 0.69"], "charge_on_the_first_reactants_atoms_e": -0.06, "structure_Å": "Ta 0.00 0.00 0.00; Cl -0.98 2.31 -0.95; Cl 1.98 1.17 0.22; Cl -0.69 0.67 2.08; Cl -2.12 -0.87 -0.42; Cl 0.94 -2.03 0.32; C -0.11 -0.77 -3.02; H -1.20 -0.92 -3.09; H 0.37 -1.73 -2.82; H 0.27 -0.36 -3.97; O 0.19 0.15 -1.97; H -0.42 1.40 -1.89"}], "lowest_complexes_found": [{"what": "the reactants' complex", "enthalpy_over_the_free_reactants_at_298_K_kJ_mol": {"ωB97M-V": -90.0, "PW6B95-D3(BJ)": -83.3, "PBE0-D3(BJ)": -81.4, "r²SCAN-D4": -84.2, "range": "8.6 kJ/mol, 10% of their mean size", "signs": "agree"}, "entropy_at_298_K_J_mol_K": -145.1, "parting": ["Ta–Cl 2.35 Å, order 1.04", "H–O 0.97 Å, order 0.92"], "forming": ["Ta–O 2.27 Å, order 0.37", "H–Cl 2.49 Å, order 0.03"], "charge_on_the_first_reactants_atoms_e": -0.23}]}], "rates": {"°C": [100, 200, 300, 400], "log10_rate_constant_cm3_per_molecule_and_s": {"ωB97M-V": [-12.6, -12.9, -13.0, -13.0], "PW6B95-D3(BJ)": [-13.5, -13.5, -13.5, -13.5], "PBE0-D3(BJ)": [-12.8, -13.0, -13.1, -13.1], "r²SCAN-D4": [-11.6, -12.0, -12.3, -12.4], "CCSD(T)": [-12.3, -12.6, -12.8, -12.9], "range": [1.9, 1.5, 1.2, 1.1]}, "ωB97M-V_log10_chance_per_collision": [-3.2, -3.5, -3.7, -3.8], "ωB97M-V_limited_at_300_°C_by": "a saddle", "ωB97M-V_tunnelling_factor_at_the_highest_saddle": [1.0, 1.0, 1.0, 1.0]}, "doubts": ["Some of these results are doubtful; see the notes after them."], "notes_on_the_results": {"doubts": ["Its highest saddle lies below the free reactants in electronic energy, where transition-state theory overstates the rate. No barrier was sought on the way into the complex before it."]}, "run_times": ["search over shapes, conformers and spins, with the learned potential OrbMol-v2, 4 runs (2 to 10 atoms): 10 to 41 s each on 4 vCPUs (AMD EPYC).", "ωB97X-D3(BJ) relaxations and vibrations, and single points in four functionals, in PySCF, 2 runs (6 to 10 atoms): 623 to 1,340 s each on 8 vCPUs (AMD EPYC).", "ωB97X-D3(BJ) relaxations and vibrations, and single points in four functionals, in PySCF, 2 runs (2 to 6 atoms): 8 to 31 s each on 4 vCPUs (AMD EPYC).", "search for a reaction's path, with the learned potential OrbMol-v2, 2 runs (12 atoms): 280 to 477 s each on 16 vCPUs (AMD EPYC).", "ωB97X-D3(BJ) saddle search and vibrations, and single points in four functionals, in PySCF (12 atoms): 2,532 s on 8 vCPUs (AMD EPYC).", "ωB97X-D3(BJ) relaxation of a complex, its vibrations, and single points in four functionals, in PySCF (12 atoms): 1,270 s on 8 vCPUs (AMD EPYC).", "CCSD(T) in a triple-zeta basis, and MP2 in that and a quadruple-zeta one, in PySCF (12 atoms): 3,055 s on 32 vCPUs (AMD EPYC).", "CCSD(T) in a triple-zeta basis, and MP2 in that and a quadruple-zeta one, in PySCF, 2 runs (6 to 10 atoms): 460 to 2,083 s each on 16 vCPUs (AMD EPYC).", "CCSD(T) in a triple-zeta basis, and MP2 in that and a quadruple-zeta one, in PySCF, 2 runs (2 to 6 atoms): 4 to 21 s each on 4 vCPUs (AMD EPYC)."]}